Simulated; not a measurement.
{"formula": "Pd2O2F3", "space_group": "C2/c", "property": "altermagnetism and spin splitting", "method": {"name": "r²SCAN", "program": "dft", "known_error": "Its classing of a given order agreed with a second analysis for all 137 antiferromagnets in our tests, so it is as sure as the calculated order and structure."}, "notes": ["These values belong to the calculated collinear order, which may well not be the real one, and another order would have others.", "The remaining notes are on the crystal's structure and ground state.", "Without a U, r²SCAN can turn an insulating oxide or halide with moments into a metal.", "r²SCAN can give a metal moments that are too large, or that the real one lacks, and can choose the wrong order."], "values": {"is_altermagnet": false, "largest_spin_moment_within_a_sphere_μB": 0.3}, "structure": {"cell": {"a": 12.602, "b": 4.668, "c": 5.512, "beta": 101.16}, "sites": [["Pd", "8f", 0.1501, 0.2411, 0.2915], ["O", "8f", 0.1996, 0.1055, 0.6381], ["F", "4e", 0, 0.0677, 0.25], ["F", "8f", 0.0978, 0.4124, 0.9526]], "relaxed_in": "r²SCAN", "starting_structure": "a guess, made by putting other elements into another crystal's structure, and relaxing or resizing it with learned potentials"}, "ground_state": {"method": "r²SCAN", "program": "dft", "energy_above_hull_meV_per_atom": 0, "magnetic_order": "antiferromagnetic"}, "notes_on_the_results": {"notes": ["In the calculated order, spins are parallel out to 3.67 Å, and opposed in all of the Pd–Pd pairs at 3.72 Å and in none at 4.45 Å. The real crystal's pattern can be another.", "It isn't an altermagnet, since a translation takes one spin's atoms to the other's, which makes the two spins' bands the same at every k-point. None of the orders that were searched is one."]}}